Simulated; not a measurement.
{"material": "P6/mmm NbAu₂(10-10) on Fm-3m CaTe(100)", "family": "metals on semiconductors and insulators", "design": {"substrate": "CaTe", "film": "NbAu2", "fit": 1}, "method": "One abrupt interface between two stoichiometric slabs in vacuum, at 0 K, with the film strained to the substrate. Indices are on the axes of each space group's standard setting. Each crystal was relaxed beforehand in r²SCAN+rVV10 in VASP. The learned potential PET-MAD ranked its faces and endings, and with D3 chose the arrangement, and but for magnetic metals and some other magnets set the film's thinning and inner displacements and each slab's far face, which DFT holds as they are. r²SCAN+rVV10 in our DFT code (PAW, 480 eV, dipole correction) relaxed up to 6 Å on each side of the interface, and the same atoms of each slab alone, for up to three pairs of endings. The values are those of the pair with the highest work of separation less the cost of its two cuts, which is the potential's less what the bare slabs gain in DFT. Band edges are those of the unstrained bulk crystals in HSE06, plus any spin–orbit shift from r²SCAN in VASP, lined up by the atoms' potentials in each slab's middle, and followed to the interface along any field there.", "check_against_measurements": {"summary": "The barriers were compared with published measurements on 249 pairs, whatever face was measured and with a pair's two barriers related by its measured gap, and were 0.45 eV off for electrons and 0.53 for holes (root mean square), with the largest misses on wide gaps. Their differences between two substrates under one metal beat predicting none, though for electrons only narrowly without the gaps of over 5 eV, but those between two metals on one substrate didn't: they were 0.44 eV off against 0.38, though 70% of those measured at 0.2 eV or more had the right sign. The works were compared with those of 62 pairs, mostly from liquid drops on ceramics or glass and then raised by 28% (the median by which the solid metals' calculated surface energies exceed their liquids' measured surface tensions), and were 0.76 J/m² too high on average, most of all on nitrides, SiC and diamond, and their differences were worse than predicting none (1.04 against 0.54 J/m²). The dipole is unchecked. Where two metals' barriers were calculated to differ by 0.65 eV or more, the measured difference was typically a third of that, so a ranking of metals is the calculation's, and may not hold in real contacts. The 25 electron barriers that were calculated at 0.6 eV or less, with 1.5 eV or more for holes, were 0.5 eV too low on average. About a fifth of the library was added after this comparison: most of its magnets, ordered alloys and semimetals, every crystal of over 24 atoms, and those with Pr, Nd or a noble gas. Eleven electron barriers with those metals, seven of them Cr's, were then 0.77 eV off, or 0.43 without Cr on BN, which was 2.2 eV too low. Three more were stopped unfinished.", "properties": {"electron barrier": {"bar": "missed, with an error in a change of substrate of 0.63 eV, against a bar of 0.40 and 1.31 for predicting no change", "least_change_taken_as_resolved": "0.65 eV"}, "hole barrier": {"bar": "missed, with an error in a change of substrate of 0.80 eV, against a bar of 0.40 and 1.71 for predicting no change", "least_change_taken_as_resolved": "0.8 eV"}}, "failed": {"a barrier's change between two metals on one substrate": "an error of 0.44 eV, against a bar of 0.40 and 0.38 for predicting no change", "work of separation": "an error in a change of 1.04 J/m², against a bar of 0.45 and 0.54 for predicting no change"}}, "known_limit": "Against measurements of liquid metals on crystals with a gap, this method's works of separation did worse than predicting no change. They are those of ideal, clean faces, and can be many times the measured ones, above all on diamond, SiC and nitrides. Our DFT code often warns that a k-mesh, which is shifted off Γ, lacks the crystal's symmetry. For 107 bulk crystals with that warning, the HSE06 gaps were within 0.1 eV of VASP's. Its effect on the slabs is untested.", "warnings": ["Nothing tests how far the two crystals would react in time, or whether this interface could be grown. Other faces, endings or oxygen contents can give very different values."], "substrate": {"formula": "CaTe", "space_group": "Fm-3m", "lattice_lengths_A": [6.36, 6.36, 6.36], "face": "(100)", "cells_in_the_ending": 1, "outer_planes_before_relaxing": "CaTe, CaTe at 3.2 Å", "on_the_relaxed_bare_face": "each element's outermost atom lies at a depth of 0.0 Å for Te and 0.2 Å for Ca", "hse06_gap_eV": 2.02, "r2scan_rvv10_gap_without_spin_orbit_coupling_eV": 1.9, "spin_orbit_coupling_included": true, "bare_ionisation_energy_eV": 4.67, "bare_electron_affinity_eV": 2.64}, "film": {"formula": "NbAu2", "space_group": "P6/mmm", "lattice_lengths_A": [4.65, 4.65, 2.733], "face": "(10-10)", "cells_in_the_ending": 1, "outer_planes_before_relaxing": "Nb, Au at 1.3 Å, Au at 2.7 Å", "on_the_relaxed_bare_face": "each element's outermost atom lies at a depth of 0.0 Å for Nb and 1.0 Å for Au", "note": "The lattice lengths are the unstrained crystal's, and the bare levels the strained film's.", "bare_work_function_eV": 4.13}, "fit": "5 cells of NbAu₂(10-10) on 3 of CaTe(100), with [1-210] along [011], in 60.7 Å² and 81 atoms; the film is strained by −1.3% and −3.3% in the plane and +2.6% along its normal", "values": {"electron_barrier_eV": 0.3, "hole_barrier_eV": 1.72, "work_of_separation_J_per_m2": 1.87, "shortest_distance_across_A": 2.76, "interface_dipole_eV": 1.18}, "standard_errors": {}, "definitions": {"electron_barrier_eV": "The substrate's conduction edge less the Fermi level.", "hole_barrier_eV": "The Fermi level less the substrate's valence edge.", "work_of_separation_J_per_m2": "The energy to part the interface into two relaxed slabs, with the film still strained.", "shortest_distance_across_A": "The shortest distance between an atom of the substrate and one of the film.", "interface_dipole_eV": "How far joining raises the film's levels against the substrate's, from where a common vacuum level puts them."}, "search": ["the learned potential PET-MAD, with D3's dispersion, relaxed 30 placings of 3 pairs of endings, and has a work of separation of 1.86 J/m² for this one", "CaTe ends, before relaxing and in one cell of its face, in CaTe, CaTe at 3.2 Å", "NbAu₂ ends, before relaxing and in one cell of its face, in Nb, Au at 1.3 Å, Au at 2.7 Å"], "other_endings": ["in the same DFT with NbAu₂ ending in Au, Nb at 1.3 Å, Au at 2.7 Å, which ranks 0.28 J/m² behind: electron barrier 1.16 eV, hole barrier 0.86 eV, dipole +1.69 eV and work of separation 1.21 J/m², with a bare work function of 5.50 eV for NbAu₂ and Au–Te nearest across (its joined cell's furthest atom, of Au, moved 0.68 Å)", "in the same DFT with NbAu₂ ending in Au, Au at 1.3 Å, Nb at 2.7 Å, which ranks 0.48 J/m² behind: electron barrier 1.08 eV, hole barrier 0.94 eV, dipole +0.33 eV and work of separation 1.29 J/m², with a bare work function of 4.06 eV for NbAu₂ and Au–Te nearest across (its joined cell's furthest atom, of Au, moved 1.33 Å; less sure, for a rearranged joined cell and a rearranged bare slab)"], "bonding": "shortest distance across 2.76 Å (Nb–Te, the film's atom first); contacts within 1.17 times their covalent radii and 0.7 Å of both atoms' shortest: Nb–Te 8.2 per nm² at 2.76–3.01 Å, Au–Ca 4.9 per nm² at 3.38–3.49 Å, Nb–Ca 6.6 per nm² at 3.46 Å", "structure": {"cell_A": [[4.497, 0.0, 0.0], [0.0, 13.491, 0.0], [0.0, 0.0, 43.2]], "symbols": "Ca Te Ca Te Ca Te Ca Te Ca Te Ca Te Ca Te Ca Te Ca Te Ca Te Ca Te Ca Te Ca Te Ca Te Ca Te Ca Te Ca Te Ca Te Au Au Nb Au Au Nb Au Au Nb Au Au Nb Au Au Nb Au Au Nb Au Au Nb Au Au Nb Au Au Nb Au Au Nb Au Au Nb Au Au Nb Au Au Nb Au Au Nb Au Au Nb", "substrate_atoms": 36, "positions_from_the_learned_potential_A": [[2.25, 2.25, 7.12], [0.0, 13.49, 6.96], [0.01, 0.0, 10.16], [2.25, 2.25, 10.21], [2.25, 2.25, 13.37], [0.0, 0.0, 13.37], [0.0, 0.0, 16.55], [2.25, 2.25, 16.55], [2.25, 2.26, 19.69], [4.5, 0.0, 19.9], [4.49, 0.01, 23.16], [2.25, 2.47, 22.95], [2.25, 6.74, 7.12], [0.0, 4.5, 6.96], [0.01, 4.5, 10.16], [2.25, 6.75, 10.21], [2.25, 6.75, 13.37], [0.0, 4.5, 13.37], [0.0, 4.5, 16.55], [2.25, 6.75, 16.55], [2.25, 6.75, 19.57], [4.5, 4.48, 19.74], [4.49, 4.68, 22.97], [2.24, 6.75, 22.58], [2.25, 11.24, 7.12], [0.0, 8.99, 6.96], [0.01, 9.0, 10.16], [2.25, 11.24, 10.21], [2.25, 11.24, 13.37], [0.0, 8.99, 13.37], [0.0, 8.99, 16.55], [2.25, 11.24, 16.55], [2.25, 11.23, 19.69], [4.5, 9.01, 19.75], [4.49, 8.83, 22.98], [2.24, 11.04, 22.95], [2.23, 2.73, 36.24], [4.48, 2.72, 34.79], [2.24, 1.37, 33.47], [4.48, 2.72, 32.09], [2.24, 2.72, 30.71], [4.48, 1.37, 29.37], [2.23, 2.73, 28.04], [4.48, 2.72, 26.45], [2.23, 1.32, 25.53], [2.23, 5.43, 36.24], [4.48, 5.42, 34.79], [2.24, 4.07, 33.47], [4.48, 5.42, 32.09], [2.24, 5.42, 30.71], [4.48, 4.07, 29.36], [2.24, 5.42, 27.99], [4.48, 5.41, 26.32], [2.24, 4.02, 25.48], [2.23, 8.12, 36.24], [4.48, 8.12, 34.79], [2.24, 6.77, 33.47], [4.48, 8.12, 32.09], [2.24, 8.12, 30.71], [4.48, 6.76, 29.35], [2.24, 8.11, 27.99], [4.48, 8.11, 26.32], [2.23, 6.76, 25.36], [2.23, 10.82, 36.24], [4.48, 10.82, 34.79], [2.24, 9.46, 33.47], [4.48, 10.81, 32.09], [2.24, 10.82, 30.71], [4.48, 9.46, 29.37], [2.23, 10.8, 28.04], [4.48, 10.81, 26.45], [2.23, 9.5, 25.49], [2.23, 0.03, 36.24], [4.48, 0.02, 34.79], [2.24, 12.16, 33.47], [4.48, 0.02, 32.09], [2.24, 0.02, 30.71], [4.48, 12.17, 29.37], [2.24, 0.02, 28.05], [4.48, 0.02, 26.45], [2.23, 12.2, 25.53]], "relaxed_positions_A": [[2.25, 2.25, 7.12], [0.0, 13.49, 6.96], [0.01, 0.0, 10.16], [2.25, 2.25, 10.21], [2.25, 2.25, 13.37], [0.0, 0.0, 13.37], [0.0, 0.0, 16.55], [2.25, 2.25, 16.55], [2.25, 2.27, 19.72], [4.49, 0.0, 19.85], [4.49, 0.01, 23.12], [2.24, 2.46, 22.95], [2.25, 6.74, 7.12], [0.0, 4.5, 6.96], [0.01, 4.5, 10.16], [2.25, 6.75, 10.21], [2.25, 6.75, 13.37], [0.0, 4.5, 13.37], [0.0, 4.5, 16.55], [2.25, 6.75, 16.55], [2.25, 6.75, 19.59], [4.49, 4.49, 19.71], [4.49, 4.68, 22.98], [2.24, 6.75, 22.58], [2.25, 11.24, 7.12], [0.0, 8.99, 6.96], [0.01, 9.0, 10.16], [2.25, 11.24, 10.21], [2.25, 11.24, 13.37], [0.0, 8.99, 13.37], [0.0, 8.99, 16.55], [2.25, 11.24, 16.55], [2.25, 11.23, 19.72], [4.49, 9.01, 19.71], [4.49, 8.83, 22.98], [2.24, 11.05, 22.95], [2.24, 2.72, 36.3], [4.49, 2.71, 34.85], [2.24, 1.36, 33.53], [4.49, 2.71, 32.15], [2.24, 2.71, 30.76], [4.49, 1.37, 29.39], [2.24, 2.72, 28.08], [4.49, 2.71, 26.49], [2.24, 1.32, 25.53], [2.24, 5.41, 36.3], [4.49, 5.41, 34.85], [2.24, 4.06, 33.53], [4.49, 5.41, 32.15], [2.24, 5.41, 30.76], [4.49, 4.06, 29.38], [2.24, 5.41, 28.04], [4.49, 5.41, 26.39], [2.24, 4.02, 25.53], [2.24, 8.11, 36.3], [4.49, 8.11, 34.85], [2.24, 6.75, 33.53], [4.49, 8.1, 32.15], [2.24, 8.11, 30.76], [4.49, 6.76, 29.36], [2.24, 8.1, 28.04], [4.49, 8.1, 26.39], [2.24, 6.76, 25.34], [2.24, 10.81, 36.3], [4.49, 10.81, 34.85], [2.24, 9.45, 33.53], [4.49, 10.8, 32.15], [2.24, 10.81, 30.76], [4.49, 9.45, 29.38], [2.24, 10.8, 28.08], [4.49, 10.8, 26.49], [2.24, 9.49, 25.53], [2.24, 0.02, 36.3], [4.49, 0.01, 34.85], [2.24, 12.15, 33.53], [4.49, 0.01, 32.15], [2.24, 0.01, 30.76], [4.49, 12.15, 29.39], [2.24, 0.01, 28.09], [4.49, 0.01, 26.5], [2.24, 12.2, 25.53]], "largest_force_eV_per_A": 0.016}, "run_times": ["structure search with the learned potential PET-MAD and D3 (81 atoms): 102 s on 16 vCPUs (AMD EPYC).", "r²SCAN+rVV10 potentials and edges of a bulk crystal in our DFT code (2 atoms): 4 s on 16 vCPUs (AMD EPYC).", "HSE06 band edges of a bulk crystal in our DFT code (2 atoms): 4 s on 16 vCPUs (AMD EPYC).", "r²SCAN+rVV10 relaxation of a slab in our DFT code, 7 runs (36 to 81 atoms): 49 to 2,476 s each on 16 vCPUs (Intel Xeon).", "r²SCAN+rVV10 single point of a slab in our DFT code, 7 runs (36 to 81 atoms): 41 to 554 s each on 16 vCPUs (Intel Xeon)."]}